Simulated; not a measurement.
{"material": "I4/m Nb₅Te₄(110) on P-3m1 GeSb₄Te₇(0001)", "family": "metals on semiconductors and insulators", "design": {"substrate": "GeSb4Te7", "film": "Nb5Te4", "fit": 1}, "method": "Our DFT code. r²SCAN+rVV10 with PAW at 480 eV and a dipole correction, on two stoichiometric slabs that meet at one interface, in vacuum. A metal's slab is about 12 Å thick, and another's about 18 to 22 Å, or less in the densest crystals. The learned potential PET-MAD, with D3, thins the strained film, relaxes each slab's far face, and searches the placings of a few stored endings. It moves a magnetic metal, and some other magnets, only as a whole, and those thin as a usual metal does. For up to three pairs of endings, DFT then relaxes up to 6 Å on each side of the interface, with the rest of the film rigid, and the same atoms of each slab alone. The values are those of the pair with the highest work of separation less the cost of its two cuts, which is the potential's less what the bare slabs gain in DFT. Band edges are the unstrained bulk crystals' in HSE06, plus spin–orbit shifts from r²SCAN in VASP where an element is as heavy as Cu (in a magnet, only with Se, Br, Te or I). They are lined up by the atoms' potentials in each slab's middle, and followed to the interface along any field there. Where a metal's carriers enter r²SCAN's own bands, they are read just behind the relaxed atoms. The crystals were relaxed once beforehand in VASP's r²SCAN+rVV10, and PET-MAD ranked their faces.", "check_against_measurements": {"summary": "The barriers were compared with published measurements on 249 pairs, whatever face was measured and with a pair's two barriers related by its measured gap, and were 0.45 eV off for electrons and 0.53 for holes (root mean square), with the largest misses on wide gaps. Their differences between two substrates under one metal beat predicting none, though for electrons only narrowly without the gaps of over 5 eV, but those between two metals on one substrate didn't: they were 0.44 eV off against 0.38, though 70% of those measured at 0.2 eV or more had the right sign. The works were compared with those of 62 pairs, mostly from liquid drops on ceramics or glass and then raised by 28% (the median by which the solid metals' calculated surface energies exceed their liquids' measured surface tensions), and were 0.76 J/m² too high on average, most of all on nitrides, SiC and diamond, and their differences were worse than predicting none (1.04 against 0.54 J/m²). The dipole is unchecked. Where two metals' barriers were calculated to differ by 0.65 eV or more, the measured difference was typically a third of that, so a ranking of metals is the calculation's, and may not hold in real contacts. The 25 electron barriers that were calculated at 0.6 eV or less, with 1.5 eV or more for holes, were 0.5 eV too low on average. About a fifth of the library was added after this comparison: most of its magnets, ordered alloys and semimetals, every crystal of over 24 atoms, and those with Pr, Nd or a noble gas. Eleven electron barriers with those metals, seven of them Cr's, were then 0.77 eV off, or 0.43 without Cr on BN, which was 2.2 eV too low. Three more were stopped unfinished.", "properties": {"electron barrier": {"bar": "missed, with an error in a change of substrate of 0.63 eV, against a bar of 0.40 and 1.31 for predicting no change", "least_change_taken_as_resolved": "0.65 eV"}, "hole barrier": {"bar": "missed, with an error in a change of substrate of 0.80 eV, against a bar of 0.40 and 1.71 for predicting no change", "least_change_taken_as_resolved": "0.8 eV"}}, "failed": {"a barrier's change between two metals on one substrate": "an error of 0.44 eV, against a bar of 0.40 and 0.38 for predicting no change", "work of separation": "an error in a change of 1.04 J/m², against a bar of 0.45 and 0.54 for predicting no change"}}, "known_limit": "Against measurements of liquid metals on crystals with a gap, this method's works of separation did worse than predicting no change. They are those of ideal, clean faces, and can be many times the measured ones, above all on diamond, SiC and nitrides.", "no_result": "The band edges of bulk GeSb₄Te₇ couldn't be calculated, so no DFT was run on the interface. The electrons did not reach self-consistency.", "run_times": ["r²SCAN+rVV10 potentials and edges of a bulk crystal in our DFT code (12 atoms): 17 s on 16 vCPUs (AMD EPYC).", "HSE06 band edges of a bulk crystal in our DFT code (12 atoms): 36 s on 16 vCPUs (AMD EPYC).", "a step, with no result: 393 s on 16 vCPUs (AMD EPYC).", "structure search with the learned potential PET-MAD and D3 (156 atoms): 344 s on 16 vCPUs (AMD EPYC)."]}